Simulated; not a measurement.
{"title": "Ordered monolayers of R–SH (R = biphenyl-4-yl) on bare Ir(111)", "method": "Plane-wave PAW DFT in VASP 6.6.1, at 0 K with no vibrations. rev-vdW-DF2 relaxed the structures, and r²SCAN+rVV10, optB88-vdW and BEEF-vdW are single points on those. The three vdW-DFs use VASP's recommended PAW datasets at 500 eV, and r²SCAN+rVV10 harder ones at 600 eV. The single points have real-space projectors, a dipole correction and on a metal a finer mesh of k-points than the relaxations. Smearing is Gaussian, of 0.15 eV on a metal and otherwise 0.03, and energies are extrapolated to none. At each density, rigid molecules with extended chains were packed from random starts, the learned potential PET-MAD-S with D3 relaxed and varied the best of those, and DFT relaxed the lowest few. The free molecule is the lowest of up to four conformers, with its chain extended. Where a layer seemed to lie too high it had a further start, which was built from a like layer with another tail or on a like face, or came from a longer search on the potential.", "known_errors": "This kind of calculation missed our marks against measured monolayers, each of which was compared at its measured density, or else at the one with the lowest energy per molecule. For 33 layers the change of work function was off by 0.5 to 0.6 eV (69 to 87%, by the functional), mostly too negative, which is about as poor as guessing one value. Only 8 of those were measured from a clean face, and there rev-vdW-DF2 was off by 0.4 eV (56%). The tilts of 22 were off by 23° (109%), mostly too large. The thicknesses of 13 were off by 18%, and the densities of 18 by 19%, both mostly too small. The energies are unchecked. A second, harder search of 55 random layers found a packing over 0.1 eV lower for 3 of them, by up to 0.3 eV (16%). It moved their changes of work function, which depend strongly on the packing, by about 0.14 eV (12%) on average, and by up to 1.6 eV. Finer k-points moved 16 layers' energies by at most 0.02 eV (0.3% on average). The layer is a perfect crystal with at most three molecules in its cell, on a flat face. So small a cell can space the heads unevenly, which overstates a layer's crowding. A real layer has disordered chains, domains and pinholes, and may rebuild the face, as thiolates do on Cu, Ag and Au by binding adatoms. The search started from the stated form of the head, with acidic protons free to move, so another form may be lower. No barrier to forming the layer, or to its falling apart, was calculated. The energies leave out the entropy that a gas loses on binding, and any solvent, so they don't by themselves say which density forms. ", "face": {"name": "bare Ir(111)", "made": "The slab was cut from the bulk crystal, with 4 atomic layers. The lowest 2 are held at the bulk's places. It keeps the lattice constants of r²SCAN+rVV10, and was relaxed again in each layer's own cell."}, "molecule": {"formula": "C₁₂H₁₀S", "smiles": "Sc1ccc(cc1)c1ccccc1", "R": "biphenyl-4-yl"}, "equation": "R–SH → RS* + ½ H₂", "notation": "* marks what is on the face, and a negative energy is downhill from the clean face and the gas. A tilt is from the face's normal, and the thickness runs from the clean face's highest atom to each molecule's highest, both other than H, and is averaged over the cell's molecules. The change of work function is that of the vacuum level over the face, against that under the slab.", "layers": [{"molecules_per_nm²": 5.24, "area_per_molecule_Å²": 19.1, "molecules_in_the_cell": 2, "k_points": "5×9", "energy_of_the_equation_per_molecule_eV": {"rev-vdW-DF2": -1.88, "r²SCAN+rVV10": -2.18, "optB88-vdW": -2.01}, "energy_per_area_in_rev-vdW-DF2_eV_per_nm²": -9.8, "change_of_work_function_eV": {"rev-vdW-DF2": -2.75, "r²SCAN+rVV10": -2.79, "optB88-vdW": -2.71, "BEEF-vdW": -2.59}, "work_function_of_the_clean_slab_eV": {"rev-vdW-DF2": 5.78, "r²SCAN+rVV10": 5.63, "optB88-vdW": 5.77, "BEEF-vdW": 5.71}, "tilt_of_each_tail_degrees": [11, 11], "thickness_Å": 10.5, "each_molecule's_bonds_to_the_face_Å": ["S–Ir 2.32, S–Ir 2.32, S–Ir 2.37", "S–Ir 2.30, S–Ir 2.32, S–Ir 2.40"], "packings_relaxed_with_the_potential": 80, "DFT's_other_packings_above_it_eV_per_molecule": [0.14, 0.14, 0.18]}, {"molecules_per_nm²": 4.49, "area_per_molecule_Å²": 22.3, "molecules_in_the_cell": 2, "k_points": "5×9", "energy_of_the_equation_per_molecule_eV": {"rev-vdW-DF2": -2.07, "r²SCAN+rVV10": -2.29, "optB88-vdW": -2.23}, "energy_per_area_in_rev-vdW-DF2_eV_per_nm²": -9.3, "change_of_work_function_eV": {"rev-vdW-DF2": -2.19, "r²SCAN+rVV10": -2.18, "optB88-vdW": -2.13, "BEEF-vdW": -2.01}, "work_function_of_the_clean_slab_eV": {"rev-vdW-DF2": 5.79, "r²SCAN+rVV10": 5.64, "optB88-vdW": 5.77, "BEEF-vdW": 5.72}, "tilt_of_each_tail_degrees": [32, 26], "thickness_Å": 9.5, "each_molecule's_bonds_to_the_face_Å": ["S–Ir 2.33, S–Ir 2.33, S–Ir 2.98", "S–Ir 2.33, S–Ir 2.35, S–Ir 2.66"], "packings_relaxed_with_the_potential": 66, "DFT's_other_packings_above_it_eV_per_molecule": [0.0, 0.18]}, {"molecules_per_nm²": 3.93, "area_per_molecule_Å²": 25.5, "molecules_in_the_cell": 2, "k_points": "6×6", "energy_of_the_equation_per_molecule_eV": {"rev-vdW-DF2": -2.27, "r²SCAN+rVV10": -2.48, "optB88-vdW": -2.43}, "energy_per_area_in_rev-vdW-DF2_eV_per_nm²": -8.9, "change_of_work_function_eV": {"rev-vdW-DF2": -1.98, "r²SCAN+rVV10": -1.97, "optB88-vdW": -1.94, "BEEF-vdW": -1.82}, "work_function_of_the_clean_slab_eV": {"rev-vdW-DF2": 5.8, "r²SCAN+rVV10": 5.65, "optB88-vdW": 5.78, "BEEF-vdW": 5.73}, "tilt_of_each_tail_degrees": [30, 30], "thickness_Å": 9.3, "each_molecule's_bonds_to_the_face_Å": ["S–Ir 2.32, S–Ir 2.35, S–Ir 2.96", "S–Ir 2.33, S–Ir 2.34, S–Ir 2.93"], "packings_relaxed_with_the_potential": 77, "DFT's_other_packings_above_it_eV_per_molecule": [0.02, 0.1]}], "between_the_densities": {"molecules_per_nm²_with_the_lowest_energy_per_molecule": {"rev-vdW-DF2": 3.93, "r²SCAN+rVV10": 3.93, "optB88-vdW": 3.93, "BEEF-vdW": 3.93}, "one_density_is_within_0.05_eV_of_the_lowest_in_every_method": true, "energy_of_each_added_molecule_eV": {"from 3.93 to 4.49 per nm²": {"rev-vdW-DF2": -0.6, "r²SCAN+rVV10": -1.0, "optB88-vdW": -0.9, "BEEF-vdW": 1.0}, "from 4.49 to 5.24 per nm²": {"rev-vdW-DF2": -0.8, "r²SCAN+rVV10": -1.5, "optB88-vdW": -0.7, "BEEF-vdW": 0.5}}, "note": "An added molecule's energy is a small difference between two layers, which magnifies their errors several times."}, "structure_of_one_layer": {"molecules_per_nm²": 4.49, "cell_Å": [[-9.488, -2.348, 0.0], [0.0, -4.695, 0.0], [0.0, 0.0, 36.0]], "atoms_Å": ["Ir -2.71 -3.13 1.00 held", "Ir -1.36 -3.91 3.21 held", "Ir 0.01 -4.69 5.45", "Ir -8.12 -3.14 7.71", "Ir 0.00 -3.13 1.00 held", "Ir -8.13 -6.26 3.21 held", "Ir -6.78 -2.36 5.42", "Ir -5.45 -3.11 7.59", "Ir -1.36 -0.78 1.00 held", "Ir 0.00 -1.57 3.21 held", "Ir -8.13 -4.70 5.40", "Ir -6.75 -5.51 7.60", "Ir -6.78 -5.48 1.00 held", "Ir -5.42 -1.57 3.21 held", "Ir -4.06 -2.33 5.45", "Ir -2.70 -3.13 7.69", "Ir -8.13 -3.13 1.00 held", "Ir -6.78 -3.91 3.21 held", "Ir -5.42 -4.69 5.42", "Ir -4.09 -5.48 7.71", "Ir -5.42 -3.13 1.00 held", "Ir -4.07 -3.91 3.21 held", "Ir -2.71 -4.70 5.41", "Ir -1.36 -0.79 7.59", "Ir -4.07 -5.48 1.00 held", "Ir -2.71 -1.57 3.21 held", "Ir -1.36 -2.36 5.45", "Ir -0.01 -3.14 7.69", "S -3.26 0.32 9.59", "C -4.23 1.18 10.82", "C -3.58 2.26 11.45", "C -4.09 2.80 12.62", "C -5.25 2.27 13.23", "C -5.87 1.18 12.59", "C -5.39 0.65 11.39", "C -5.77 2.83 14.50", "C -7.10 2.64 14.89", "C -7.59 3.19 16.08", "C -6.76 3.96 16.90", "C -5.43 4.16 16.52", "C -4.95 3.59 15.34", "H -2.67 2.66 11.00", "H -3.59 3.66 13.06", "H -6.74 0.72 13.06", "H -5.88 -0.22 10.93", "H -7.79 2.06 14.26", "H -8.62 3.02 16.37", "H -7.15 4.40 17.82", "H -4.76 4.75 17.15", "H -3.90 3.75 15.08", "S -8.33 -4.58 9.52", "C -9.16 -4.05 11.01", "C -9.99 -2.93 11.11", "C -10.53 -2.58 12.34", "C -10.22 -3.29 13.52", "C -9.39 -4.42 13.39", "C -8.86 -4.80 12.16", "C -10.69 -2.84 14.85", "C -10.24 -3.47 16.03", "C -10.65 -3.04 17.29", "C -11.51 -1.95 17.41", "C -11.96 -1.31 16.26", "C -11.56 -1.74 15.00", "H -10.17 -2.32 10.22", "H -11.17 -1.70 12.38", "H -9.12 -5.02 14.26", "H -8.20 -5.66 12.09", "H -9.54 -4.30 15.97", "H -10.28 -3.55 18.18", "H -11.83 -1.60 18.40", "H -12.65 -0.46 16.34", "H -11.95 -1.21 14.12"]}, "run_times": ["rev-vdW-DF2 relaxation of a molecule in VASP, with the learned potential PET-MAD-S choosing the steps (23 atoms): 359 s on 32 vCPUs (AMD EPYC).", "single points of a molecule in VASP, in rev-vdW-DF2, optB88-vdW, BEEF-vdW (23 atoms): 350 s on 32 vCPUs (AMD EPYC).", "single points of a molecule in VASP, in r²SCAN+rVV10 (23 atoms): 216 s on 32 vCPUs (Intel Xeon).", "rev-vdW-DF2 relaxation of a molecule in VASP, with the learned potential PET-MAD-S choosing the steps (2 atoms): 160 s on 8 vCPUs (AMD EPYC).", "single points of a molecule in VASP, in rev-vdW-DF2, optB88-vdW, BEEF-vdW (2 atoms): 206 s on 8 vCPUs (AMD EPYC).", "single points of a molecule in VASP, in r²SCAN+rVV10 (2 atoms): 183 s on 8 vCPUs (AMD EPYC).", "search over packings with the learned potential PET-MAD-S and D3, 5 runs (68 to 76 atoms): 238 to 444 s each on 32 vCPUs (AMD EPYC, Intel Xeon).", "rev-vdW-DF2 relaxation in VASP, with the learned potential PET-MAD-S choosing the steps, 11 runs (68 to 76 atoms): 629 to 3,230 s each on 32 vCPUs (AMD EPYC, Intel Xeon).", "rev-vdW-DF2 relaxation in VASP, with the learned potential PET-MAD-S choosing the steps, 10 runs (24 to 32 atoms): 729 to 1,856 s each on 16 vCPUs (AMD EPYC, Intel Xeon).", "single points in VASP, in rev-vdW-DF2, optB88-vdW, BEEF-vdW, 6 runs (68 to 76 atoms): 2,115 to 3,022 s each on 32 vCPUs (AMD EPYC, Intel Xeon).", "single points in VASP, in rev-vdW-DF2, optB88-vdW, BEEF-vdW, 6 runs (24 to 32 atoms): 1,682 to 2,884 s each on 16 vCPUs (AMD EPYC).", "single points in VASP, in r²SCAN+rVV10, 6 runs (24 to 76 atoms): 2,814 to 6,499 s each on 32 vCPUs (AMD EPYC).", "single points in VASP, in rev-vdW-DF2, with spin, 3 runs (68 to 76 atoms): 583 to 1,171 s each on 32 vCPUs (AMD EPYC, Intel Xeon)."]}